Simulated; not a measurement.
{"formula": "Ni2SnAs", "space_group": "Pmmn", "property": "orbital make-up of the electronic states", "method": {"name": "r²SCAN, with Löwdin's projections of the states", "program": "our DFT code", "known_error": "In our tests on 61 crystals, our DFT code and VASP agreed within 0.05 eV on a centre and 1 point on a share nine times in ten, but another choice of orbitals often changes a share by 10 to 60% of itself, and typically moves a centre by 0.1 eV, or by 0.3 for an early metal's d and 0.7 for a metal's p."}, "notes": ["Our DFT code projects the states on free atoms' orbitals, made orthogonal by Löwdin's method, and our own script averages over energy, so counts and shares are approximate.", "A shell's centre is the mean energy of the middle 80% of its filled states, over all its element's atoms, and its marks are the means around their 10% and 90% points. Its count includes its share of the bonds, so a formally empty shell has one too.", "Energies are from the Fermi level, and states are counted down to −12 eV, or −17 for Sn 5s, Sn 5p, As 4s and As 4p. A shell may have gaps between its marks, so its centre is a mean and needn't be a level. Weight in a distant band can pull a mark far out, and the centre too.", "Densities of states are of both spins, and are converged to about 5%, except beside narrow peaks and in dips. Those at the Fermi level are averaged over about 0.1 eV, so beside a steep edge they take in its tail.", "The rest of the states lies in shells that aren't named, such as most elements' outer s, or in no orbital, as between the atoms. Most metals' empty p shells aren't projected on, so their neighbours' counts and shares take in part of that weight.", "These states are calculated without spin–orbit coupling, which would split Sn 5p."], "values": {"filled_shells": {"Ni 3d": {"electrons_per_atom": 8.9, "centre_eV": -2.29, "lower_mark_eV": -4.0, "upper_mark_eV": -1.1}, "Sn 5s": {"electrons_per_atom": 1.5, "centre_eV": -7.74, "lower_mark_eV": -10.0, "upper_mark_eV": -3.4}, "Sn 5p": {"electrons_per_atom": 2.7, "centre_eV": -3.73, "lower_mark_eV": -8.2, "upper_mark_eV": -1.0}, "As 4s": {"electrons_per_atom": 1.7, "centre_eV": -11.78, "lower_mark_eV": -13.3, "upper_mark_eV": -6.3}, "As 4p": {"electrons_per_atom": 3.7, "centre_eV": -4.31, "lower_mark_eV": -6.8, "upper_mark_eV": -1.2}}, "states_at_the_fermi_level_per_eV_per_atom": 0.62, "mean_states_per_eV_per_atom_in_ranges_from_the_fermi_level": {"−1.5 to 0 eV": 0.75, "−0.3 to 0 eV": 0.57, "0 to 0.3 eV": 0.45, "0 to 1.5 eV": 0.41}, "shares_at_the_fermi_level_percent": {"Ni 3d": 60, "As 4p": 17, "Sn 5p": 13, "Sn 5s": 3, "As 4s": 2, "the rest": 4}, "states_at_the_fermi_level_per_eV_per_atom_of_its_element": {"Ni 3d": 0.75, "Sn 5s": 0.063, "Sn 5p": 0.33, "As 4s": 0.062, "As 4p": 0.43}}, "structure": {"origin_choice": 2, "cell": {"a": 3.749, "b": 5.052, "c": 6.507}, "sites": [["Ni", "4e", 0.25, 0.0033, 0.2199], ["Sn", "2a", 0.25, 0.25, 0.5796], ["As", "2b", 0.25, 0.75, 0.9113]], "relaxed_in": "r²SCAN", "starting_structure": "a guess, made by putting other elements into another crystal's structure, and relaxing or resizing it with learned potentials"}, "ground_state": {"method": "r²SCAN", "program": "our DFT code", "energy_above_hull_meV_per_atom": 0, "magnetic_order": "none"}, "notes_on_the_results": {"notes": ["Within 1.5 eV of the Fermi level the density of states, per eV and atom and averaged over about 0.1 eV, is highest (2.26) at the lower end of that range. Within 1.5 eV of the Fermi level it is lowest (0.34) at +0.35 eV."]}, "run_times": {"this_property": ["Our DFT code, r²SCAN single point with density of states (8 atoms, 420 k-points, 2,340-point k-mesh for the density of states): 24 s on 16 vCPUs (AMD EPYC)."]}}